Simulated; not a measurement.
{"formula": "Cs3BiO4", "space_group": "P-1", "property": "orbital make-up of the electronic states", "method": {"name": "r²SCAN, with Löwdin's projections of the states", "program": "our DFT code", "known_error": "In our tests on 61 crystals, our DFT code and VASP agreed within 0.05 eV on a centre and 1 point on a share nine times in ten, but another choice of orbitals often changes a share by 10 to 60% of itself, and typically moves a centre by 0.1 eV, or by 0.3 for an early metal's d and 0.7 for a metal's p."}, "notes": ["Our DFT code projects the states on free atoms' orbitals, made orthogonal by Löwdin's method, and our own script averages over energy, so counts and shares are approximate.", "A shell's centre is the mean energy of the middle 80% of its filled states, over all its element's atoms, and its marks are the means around their 10% and 90% points. Its count includes its share of the bonds, so a formally empty shell has one too.", "What a shell has below the lowest energy that is counted, as in the 2s bands of N, O and F, is left out, so its count can be short.", "Energies are from the valence-band top, and states are counted down to −12 eV, or −17 for Cs 5p and Bi 6s. A shell may have gaps between its marks, so its centre is a mean and needn't be a level. Weight in a distant band can pull a mark far out, and the centre too.", "The shares of the highest filled and the lowest empty state are means over any states that are degenerate with them. Those within 0.3 eV can differ, since a flatter band nearby can outweigh that state.", "The rest of the states lies in shells that aren't named, such as most elements' outer s, or in no orbital, as between the atoms. Most metals' empty p shells aren't projected on, so their neighbours' counts and shares take in part of that weight.", "The empty d shell of Cs isn't projected on, so the other atoms' shares take in part of that weight.", "These states are calculated without spin–orbit coupling, which would split Bi 6p and Cs 5p.", "The remaining notes are on the crystal's structure and ground state.", "The gap in r²SCAN is typically 20 to 30% too narrow, by our tests."], "caution": "The crystal's structure or ground state is in some doubt; see the notes after the results.", "structure": {"cell": {"a": 6.941, "b": 7.271, "c": 8.371, "alpha": 105.91, "beta": 94.72, "gamma": 106.16}, "sites": [["Cs", "2i", 0.1594, 0.2663, 0.4426], ["Cs", "2i", 0.1701, 0.2678, 0.9571], ["Cs", "2i", 0.3287, 0.7305, 0.8191], ["Bi", "2i", 0.3525, 0.8046, 0.3254], ["O", "2i", 0.0733, 0.5915, 0.2834], ["O", "2i", 0.286, 0.9505, 0.1646], ["O", "2i", 0.3335, 0.9569, 0.5735], ["O", "2i", 0.4949, 0.3962, 0.7499]], "relaxed_in": "r²SCAN", "starting_structure": "a guess, made by putting other elements into another crystal's structure, and relaxing or resizing it with learned potentials"}, "values": {"filled_shells": {"Cs 5p": {"electrons_per_atom": 5.9, "centre_eV": -7.18, "lower_mark_eV": -7.9, "upper_mark_eV": -6.6}, "Bi 6s": {"electrons_per_atom": 1.0, "centre_eV": -8.08, "lower_mark_eV": -8.7, "upper_mark_eV": -7.0}, "Bi 6p": {"electrons_per_atom": 1.2, "centre_eV": -2.9, "lower_mark_eV": -4.1, "upper_mark_eV": -1.9}, "O 2p": {"electrons_per_atom": 5.1, "centre_eV": -1.08, "lower_mark_eV": -3.8, "upper_mark_eV": -0.2}}, "shares_within_0.3_eV_of_the_valence_band_top_percent": {"O 2p": 95, "the rest": 5}, "shares_within_0.3_eV_of_the_conduction_band_bottom_percent": {"O 2p": 53, "Bi 6s": 18, "Bi 6p": 1, "the rest": 29}, "shares_of_the_highest_filled_state_percent": {"O 2p": 96, "the rest": 3}, "shares_of_the_lowest_empty_state_percent": {"O 2p": 47, "Bi 6s": 14, "Bi 6p": 1, "the rest": 39}}, "ground_state": {"method": "r²SCAN", "program": "our DFT code", "energy_above_hull_meV_per_atom": 0, "magnetic_order": "none"}, "notes_on_the_results": {"notes": ["The highest energy at which Cs 5p holds most of the states is −6.53 eV, and the next band begins 2.95 eV above that.", "The remaining notes are on the crystal's structure and ground state.", "Learned potentials relaxed some other structures of this formula and put them higher, and DFT didn't calculate them, so one may still be lower."]}, "run_times": {"this_property": ["Our DFT code, r²SCAN single point with density of states (16 atoms, 4×4×4 k-mesh, 567-point k-mesh for the density of states): 59 s on 16 vCPUs (Intel Xeon)."]}}